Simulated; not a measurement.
{"formula": "LaNi4Ir", "space_group": "Cmmm", "property": "orbital make-up of the electronic states", "method": {"name": "r²SCAN, with Löwdin's projections of the states", "program": "our DFT code", "known_error": "In our tests on 61 crystals, our DFT code and VASP agreed within 0.05 eV on a centre and 1 point on a share nine times in ten, but another choice of orbitals often changes a share by 10 to 60% of itself, and typically moves a centre by 0.1 eV, or by 0.3 for an early metal's d and 0.7 for a metal's p."}, "notes": ["Our DFT code projects the states on free atoms' orbitals, made orthogonal by Löwdin's method, and our own script averages over energy, so counts and shares are approximate.", "A shell's centre is the mean energy of the middle 80% of its filled states, over all its element's atoms, and its marks are the means around their 10% and 90% points. Its count includes its share of the bonds, so a formally empty shell has one too.", "Energies are from the Fermi level, and states are counted down to −12 eV, or −17 for La 5d. A shell may have gaps between its marks, so its centre is a mean and needn't be a level. Weight in a distant band can pull a mark far out, and the centre too.", "Densities of states are of both spins, and are converged to about 5%, except beside narrow peaks and in dips. Those at the Fermi level are averaged over about 0.1 eV, so beside a steep edge they take in its tail.", "The rest of the states lies in shells that aren't named, such as most elements' outer s, or in no orbital, as between the atoms. Most metals' empty p shells aren't projected on, so their neighbours' counts and shares take in part of that weight.", "The d shell of La is wide enough to take in part of the neighbours' states, so its weight in the filled states and at the Fermi level can be too high.", "The f shell of La is empty in the free atom, so its count is mixed in from other states, and its weight in the filled states and at the Fermi level depends much on the projection.", "These states are calculated without spin–orbit coupling, which would split Ir 5d."], "caution": "The crystal's structure or ground state is in some doubt; see the notes after the results.", "structure": {"cell": {"a": 4.965, "b": 8.919, "c": 3.986}, "sites": [["La", "2a", 0, 0, 0], ["Ni", "4f", 0.25, 0.25, 0.5], ["Ni", "4i", 0, 0.3251, 0], ["Ir", "2c", 0.5, 0, 0.5]], "relaxed_in": "r²SCAN", "starting_structure": "a guess, made by putting other elements into another crystal's structure, and relaxing or resizing it with learned potentials"}, "values": {"filled_shells": {"La 5d": {"electrons_per_atom": 2.4, "centre_eV": -2.95, "lower_mark_eV": -5.3, "upper_mark_eV": -0.8}, "La 4f": {"electrons_per_atom": 0.3, "centre_eV": -1.85, "lower_mark_eV": -3.9, "upper_mark_eV": -0.4}, "Ni 3d": {"electrons_per_atom": 8.8, "centre_eV": -1.87, "lower_mark_eV": -3.6, "upper_mark_eV": -0.6}, "Ir 5d": {"electrons_per_atom": 8.1, "centre_eV": -2.83, "lower_mark_eV": -4.7, "upper_mark_eV": -0.6}}, "states_at_the_fermi_level_per_eV_per_atom": 0.8, "mean_states_per_eV_per_atom_in_ranges_from_the_fermi_level": {"−1.5 to 0 eV": 2.03, "−0.3 to 0 eV": 1.05, "0 to 0.3 eV": 0.74, "0 to 1.5 eV": 0.56}, "shares_at_the_fermi_level_percent": {"Ni 3d": 65, "Ir 5d": 19, "La 5d": 4, "La 4f": 1, "the rest": 10}, "states_at_the_fermi_level_per_eV_per_atom_of_its_element": {"La 5d": 0.21, "La 4f": 0.058, "Ni 3d": 0.78, "Ir 5d": 0.93}}, "ground_state": {"method": "r²SCAN", "program": "our DFT code", "energy_above_hull_meV_per_atom": 3, "magnetic_order": "ferromagnetic"}, "notes_on_the_results": {"notes": ["Within 1.5 eV of the Fermi level the density of states, per eV and atom and averaged over about 0.1 eV, is highest (2.69) at −1.30 eV. Within 1.5 eV of the Fermi level it is lowest (0.34) at +1.15 eV.", "The remaining notes are on the crystal's structure and ground state.", "DFT often gives a metal weak moments that the real one lacks, so this one's may not be real."]}, "run_times": {"this_property": ["Our DFT code, r²SCAN single point with density of states (6 atoms, 576 k-points, 3,825-point k-mesh for the density of states, spin-polarised): 48 s on 16 vCPUs (AMD EPYC)."]}}